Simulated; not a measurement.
{"series": "added HBr, on bare monoclinic HfO₂(-111)", "what_changes": "the coverage", "about": "These values are gathered from the members' own records, and the series may have further members that aren't given here. A pair of members is compared in the methods that have both. The methods disagree on it if two put it in opposite orders, each by more than any stated margin, and it's otherwise too close to tell if one is within that margin. Signs are counted likewise. A percentage is null where the mean size is within the margin. Agreement between methods doesn't show that they're right.", "quantities": [{"quantity": "the mean energy of HBr(g) → HBr(surface, split or whole), in eV", "methods_and_checks": ["r²SCAN+rVV10, on the lowest structures that a search on learned potentials and DFT's relaxations found. A mean or a change counts from the starting surface. RPBE, rev-vdW-DF2 and HSE06 are single points on the r²SCAN+rVV10 structures and lattice, and of those only rev-vdW-DF2 has dispersion. The cell keeps the untreated lattice, so a modified layer can be strained. Energies have no zero-point, thermal or spin–orbit terms, and none is a barrier. These values haven't been checked against measurements."], "members": [{"member": "0.8 per nm², or 1/3 for each (1×1) cell of the unreconstructed face", "note": "The added atoms lie on the surface, and break none of its back bonds. Still whole: 0 of the 1 HBr.", "r²SCAN+rVV10": -2.31, "RPBE": -1.28, "rev-vdW-DF2": -1.98, "HSE06": -1.92}, {"member": "1.5 per nm², or 2/3 for each (1×1) cell of the unreconstructed face", "note": "The added atoms lie on the surface, and break none of its back bonds. Still whole: 0 of the 2 HBr.", "r²SCAN+rVV10": -2.31, "RPBE": -1.27, "rev-vdW-DF2": -1.98, "HSE06": -1.92}, {"member": "3.1 per nm², or 4/3 for each (1×1) cell of the unreconstructed face", "note": "Back bonds broken in the cell: 2. Added atoms that lie beneath a neighbour, other than H on N, O or a halogen: 0. Still whole: 0 of the 4 HBr. New bonds among the surface's own atoms: 1 Hf–O. Formed, and still on the surface: 1 H₂O (1 bonded to an atom of the surface).", "r²SCAN+rVV10": -2.09, "RPBE": -1.11, "rev-vdW-DF2": -1.8, "HSE06": -1.71}, {"member": "5.3 per nm², or 7/3 for each (1×1) cell of the unreconstructed face", "note": "Back bonds broken in the cell: 4. Added atoms that lie beneath a neighbour, other than H on N, O or a halogen: 0. Still whole: 0 of the 7 HBr. New bonds among the surface's own atoms: 2 Hf–O. Formed, and still on the surface: 2 H₂O (2 bonded to an atom of the surface).", "r²SCAN+rVV10": -1.78, "RPBE": -0.82, "rev-vdW-DF2": -1.5, "HSE06": -1.41}, {"member": "6.9 per nm², or 3 for each (1×1) cell of the unreconstructed face", "note": "Back bonds broken in the cell: 6. Added atoms that lie beneath a neighbour, other than H on N, O or a halogen: 0. Still whole: 1 of the 9 HBr. New bonds among the surface's own atoms: 3 Hf–O. Formed, and still on the surface: 3 H₂O (3 bonded to an atom of the surface).", "r²SCAN+rVV10": -1.47, "RPBE": -0.59, "rev-vdW-DF2": -1.24, "HSE06": -1.12}, {"member": "10.7 per nm², or 14/3 for each (1×1) cell of the unreconstructed face", "note": "Back bonds broken in the cell: 6. Added atoms that lie beneath a neighbour, other than H on N, O or a halogen: 0. Still whole: 6 of the 14 HBr. New bonds among the surface's own atoms: 3 Hf–O. Formed, and still on the surface: 3 H₂O (3 bonded to an atom of the surface).", "r²SCAN+rVV10": -1.05, "RPBE": -0.36, "rev-vdW-DF2": -0.89, "HSE06": -0.75}], "agreement": {"margin": 0.03, "all methods": {"on_each_member's_sign": {"agree": 6, "disagree": 0}, "on_each_pair's_order": {"agree": 14, "disagree": 0, "too_close_to_tell": 1}}, "RPBE against r²SCAN+rVV10": {"on_each_member's_sign": {"agree": 6, "disagree": 0}, "on_each_pair's_order": {"agree": 14, "disagree": 0, "too_close_to_tell": 1}, "mean_difference": 0.93, "mean_absolute_difference_as_percent_of_the_mean_size": 50.7, "mean_absolute_difference_in_changes_between_members_as_percent_of_their_mean_size": 24.3}, "rev-vdW-DF2 against r²SCAN+rVV10": {"on_each_member's_sign": {"agree": 6, "disagree": 0}, "on_each_pair's_order": {"agree": 14, "disagree": 0, "too_close_to_tell": 1}, "mean_difference": 0.27, "mean_absolute_difference_as_percent_of_the_mean_size": 14.7, "mean_absolute_difference_in_changes_between_members_as_percent_of_their_mean_size": 12.7}, "HSE06 against r²SCAN+rVV10": {"on_each_member's_sign": {"agree": 6, "disagree": 0}, "on_each_pair's_order": {"agree": 14, "disagree": 0, "too_close_to_tell": 1}, "mean_difference": 0.363, "mean_absolute_difference_as_percent_of_the_mean_size": 19.8, "mean_absolute_difference_in_changes_between_members_as_percent_of_their_mean_size": 6.4}}}, {"quantity": "the rise of the vacuum level over the slab's inside, in eV", "methods_and_checks": [{"for": ["0.8 per nm², or 1/3 for each (1×1) cell of the unreconstructed face", "1.5 per nm², or 2/3 for each (1×1) cell of the unreconstructed face"], "about": "r²SCAN+rVV10, on the lowest structures that a search on learned potentials and DFT's relaxations found. A mean or a change counts from the starting surface. RPBE, rev-vdW-DF2 and HSE06 are single points on the r²SCAN+rVV10 structures and lattice, and of those only rev-vdW-DF2 has dispersion. The cell keeps the untreated lattice, so a modified layer can be strained. Energies have no zero-point, thermal or spin–orbit terms, and none is a barrier. These values haven't been checked against measurements."}, {"for": ["3.1 per nm², or 4/3 for each (1×1) cell of the unreconstructed face", "5.3 per nm², or 7/3 for each (1×1) cell of the unreconstructed face", "6.9 per nm², or 3 for each (1×1) cell of the unreconstructed face", "10.7 per nm², or 14/3 for each (1×1) cell of the unreconstructed face"], "about": "r²SCAN+rVV10, on the lowest structures that a search on learned potentials and DFT's relaxations found. A mean or a change counts from the starting surface. RPBE, rev-vdW-DF2 and HSE06 are single points on the r²SCAN+rVV10 structures and lattice, and of those only rev-vdW-DF2 has dispersion. The cell keeps the untreated lattice, so a modified layer can be strained. Energies have no zero-point, thermal or spin–orbit terms, and none is a barrier. These values haven't been checked against measurements. A rebuilt layer's shift of levels depends on the structure that its search ended in, which all the methods share. In 76 such layers a second search moved it by a mean 22% (0.24 eV) in r²SCAN+rVV10, and by up to 2 eV, with a change of sign. It moved 78 plain overlayers' shifts by a mean 4%, and seven of those by 0.05 to 0.5 eV."}], "members": [{"member": "0.8 per nm², or 1/3 for each (1×1) cell of the unreconstructed face", "r²SCAN+rVV10": 0.15, "RPBE": 0.17, "rev-vdW-DF2": 0.14, "HSE06": 0.16}, {"member": "1.5 per nm², or 2/3 for each (1×1) cell of the unreconstructed face", "r²SCAN+rVV10": 0.24, "RPBE": 0.28, "rev-vdW-DF2": 0.21, "HSE06": 0.25}, {"member": "3.1 per nm², or 4/3 for each (1×1) cell of the unreconstructed face", "r²SCAN+rVV10": 0.43, "RPBE": 0.48, "rev-vdW-DF2": 0.37, "HSE06": 0.45}, {"member": "5.3 per nm², or 7/3 for each (1×1) cell of the unreconstructed face", "r²SCAN+rVV10": 1.07, "RPBE": 1.08, "rev-vdW-DF2": 0.93, "HSE06": 1.12}, {"member": "6.9 per nm², or 3 for each (1×1) cell of the unreconstructed face", "r²SCAN+rVV10": 1.22, "RPBE": 1.21, "rev-vdW-DF2": 1.06, "HSE06": 1.26}, {"member": "10.7 per nm², or 14/3 for each (1×1) cell of the unreconstructed face", "rev-vdW-DF2": 1.13, "HSE06": 1.35}]}, {"quantity": "the energy to take off H₂O(g), in eV", "methods_and_checks": ["r²SCAN+rVV10. Each value is one local removal from the lowest structure that a search found, with ligands from within 5 Å. What stays behind was only relaxed, so a value is an upper bound, and can jump by several eV between members with the atom that was within reach and how well its hole heals. All the methods share those structures, so their agreement doesn't make such a jump a trend in etching. None has been checked against a measurement. RPBE, rev-vdW-DF2 and HSE06 are single points on the r²SCAN+rVV10 structures and lattice, and of those only rev-vdW-DF2 has dispersion. The cell keeps the untreated lattice, so a modified layer can be strained. Energies have no zero-point, thermal or spin–orbit terms, and none is a barrier."], "members": [{"member": "1.5 per nm², or 2/3 for each (1×1) cell of the unreconstructed face", "note": "Bonds cut: 3 Hf–O and 2 O–H. It had none of its 2 ligands, and took 2 from other atoms. With the rest in its lowest known form it would be 2.13 eV in r²SCAN+rVV10.", "r²SCAN+rVV10": 3.03, "RPBE": 2.0, "rev-vdW-DF2": 2.72, "HSE06": 2.67}, {"member": "3.1 per nm², or 4/3 for each (1×1) cell of the unreconstructed face", "note": "Bonds cut: 1 Hf–O. It had 2 of its 2 ligands already.", "r²SCAN+rVV10": 1.43, "RPBE": 0.78, "rev-vdW-DF2": 1.26, "HSE06": 1.11}, {"member": "5.3 per nm², or 7/3 for each (1×1) cell of the unreconstructed face", "note": "Bonds cut: 2 Hf–O and 1 O–H. It had 1 of its 2 ligands, and took 1 from other atoms.", "r²SCAN+rVV10": 1.46, "RPBE": 0.59, "rev-vdW-DF2": 1.2, "HSE06": 1.16}, {"member": "6.9 per nm², or 3 for each (1×1) cell of the unreconstructed face", "note": "Bonds cut: 1 Hf–O. It had 2 of its 2 ligands already.", "r²SCAN+rVV10": 1.15, "RPBE": 0.48, "rev-vdW-DF2": 1.02, "HSE06": 0.87}, {"member": "10.7 per nm², or 14/3 for each (1×1) cell of the unreconstructed face", "note": "Bonds cut: 1 Hf–O. It had 2 of its 2 ligands already.", "RPBE": 0.74, "rev-vdW-DF2": 1.03, "HSE06": 1.01}]}, {"quantity": "the energy to take off HfBr₄(g), in eV", "methods_and_checks": ["r²SCAN+rVV10. Each value is one local removal from the lowest structure that a search found, with ligands from within 5 Å. What stays behind was only relaxed, so a value is an upper bound, and can jump by several eV between members with the atom that was within reach and how well its hole heals. All the methods share those structures, so their agreement doesn't make such a jump a trend in etching. None has been checked against a measurement. RPBE, rev-vdW-DF2 and HSE06 are single points on the r²SCAN+rVV10 structures and lattice, and of those only rev-vdW-DF2 has dispersion. The cell keeps the untreated lattice, so a modified layer can be strained. Energies have no zero-point, thermal or spin–orbit terms, and none is a barrier."], "members": [{"member": "5.3 per nm², or 7/3 for each (1×1) cell of the unreconstructed face", "note": "Bonds cut: 5 Hf–O and 4 Hf–Br. It had 1 of its 4 ligands, and took 3 from other atoms. With the rest in its lowest known form it would be 6.29 eV in r²SCAN+rVV10.", "r²SCAN+rVV10": 6.65, "RPBE": 2.34, "rev-vdW-DF2": 5.67, "HSE06": 4.77}, {"member": "6.9 per nm², or 3 for each (1×1) cell of the unreconstructed face", "note": "Bonds cut: 5 Hf–O, 3 Hf–Br and 1 Br–H. It had 2 of its 4 ligands, but by the net change it left 1 of those behind, and took 3 from other atoms.", "r²SCAN+rVV10": 3.99, "RPBE": 0.5, "rev-vdW-DF2": 3.34, "HSE06": 2.42}, {"member": "10.7 per nm², or 14/3 for each (1×1) cell of the unreconstructed face", "note": "Bonds cut: 6 Hf–O, 2 Hf–Br and 3 Br–H. It had 1 of its 4 ligands, but by the net change it left 1 of those behind, and took 4 from other atoms. With the rest in its lowest known form it would be 3.01 eV in r²SCAN+rVV10.", "RPBE": 0.09, "rev-vdW-DF2": 3.15, "HSE06": 2.25}]}]}